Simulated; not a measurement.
{"material": "P6₃22 BaAl₂O₄(0001) on P2₁/c La₂Si₂O₇(001)", "family": "junctions of semiconductors and insulators", "design": {"substrate": "La2Si2O7", "film": "BaAl2O4", "fit": 1}, "method": "One abrupt interface between two stoichiometric slabs in vacuum, at 0 K, with the film strained to the substrate. Indices are on the axes of each space group's standard setting. Each crystal was relaxed beforehand in r²SCAN+rVV10 in VASP. The learned potential PET-MAD ranked its faces and endings, and with D3 chose the arrangement, and but for magnetic metals and some other magnets set the film's thinning and inner displacements and each slab's far face, which DFT holds as they are. r²SCAN+rVV10 in our DFT code (PAW, 480 eV, dipole correction) relaxed up to 6 Å on each side of the interface, and the same atoms of each slab alone, for up to three pairs of endings. The values are those of the pair with the highest work of separation less the cost of its two cuts, which is the potential's less what the bare slabs gain in DFT. Band edges are those of the unstrained bulk crystals in HSE06, plus any spin–orbit shift from r²SCAN in VASP, lined up by the atoms' potentials in each slab's middle, and followed to the interface along any field there.", "check_against_measurements": {"summary": "The valence offsets were compared with published measurements on 103 pairs, whatever face was measured, and the conduction offsets on 40, many of them derived from measured gaps. They were 0.91 and 0.93 eV off (root mean square). Half of the valence offsets were within 0.38 eV, but 19 missed by over 1 eV, and the worst by 3.9 eV. Sorted afterwards, those with a face that is said to be made neutral by a partly filled plane, or with a warning of a field, did no better than predicting no change, and those with a gap of over 6 eV were about 1.2 eV off. The work and the dipole are unchecked. About a fifth of the library was added after this comparison: most of its magnets, ordered alloys and semimetals, every crystal of over 24 atoms, and those with Pr, Nd or a noble gas.", "properties": {"valence offset": {"bar": "missed, with a mean error in a change of 0.92 eV, against a bar of 0.35 and 1.76 for predicting no change", "least_change_taken_as_resolved": "0.95 eV"}, "conduction offset": {"bar": "missed, with a mean error in a change of 0.70 eV, against a bar of 0.35 and 1.42 for predicting no change", "least_change_taken_as_resolved": "0.95 eV"}}}, "warnings": ["Only those faces of La₂Si₂O₇ that have small cells were tried, so it may have one of lower energy.", "Nothing tests how far the two crystals would react in time, or whether this interface could be grown. Other faces, endings or oxygen contents can give very different values."], "substrate": {"formula": "La2Si2O7", "space_group": "P2_1/c", "lattice_lengths_A": [5.424, 8.746, 14.177], "face": "(001)", "cells_in_the_ending": 1, "outer_planes_before_relaxing": "LaO₂, SiO at 0.9 Å, LaO₂ at 2.1 Å, O₂ at 2.4 Å", "on_the_relaxed_bare_face": "each element's outermost atom lies at a depth of 0.0 Å for O, 1.0 Å for La and 1.1 Å for Si", "hse06_gap_eV": 6.95, "r2scan_rvv10_gap_without_spin_orbit_coupling_eV": 5.57, "spin_orbit_coupling_included": true, "bare_ionisation_energy_eV": 7.47, "bare_electron_affinity_eV": 0.52}, "film": {"formula": "BaAl2O4", "space_group": "P6_322", "lattice_lengths_A": [5.183, 5.183, 8.867], "face": "(0001)", "cells_in_the_ending": 1, "outer_planes_before_relaxing": "Al, O₃ at 0.5 Å, Al at 1.0 Å, BaO at 2.7 Å", "on_the_relaxed_bare_face": "each element's outermost atom lies at a depth of 0.0 Å for Al, 0.1 Å for O and 2.4 Å for Ba", "note": "The lattice lengths are the unstrained crystal's, and the bare levels the strained film's.", "hse06_gap_eV": 5.63, "r2scan_rvv10_gap_without_spin_orbit_coupling_eV": 4.43, "spin_orbit_coupling_included": true, "bare_ionisation_energy_eV": 7.23, "bare_electron_affinity_eV": 1.6}, "fit": "2 cells of BaAl₂O₄(0001) on 1 of La₂Si₂O₇(001), with [11-20] along [100], in 47.4 Å² and 136 atoms; the film is strained by +4.7% and −2.6% in the plane and −0.4% along its normal", "values": {"valence_offset_eV": 0.06, "conduction_offset_eV": -1.25, "work_of_separation_J_per_m2": 2.0, "shortest_distance_across_A": 1.75, "interface_dipole_eV": -0.18, "alignment": "between types I and II, as the two valence edges are nearly level"}, "standard_errors": {}, "definitions": {"valence_offset_eV": "The film's valence edge less the substrate's.", "conduction_offset_eV": "The film's conduction edge less the substrate's.", "work_of_separation_J_per_m2": "The energy to part the interface into two relaxed slabs, with the film still strained.", "shortest_distance_across_A": "The shortest distance between an atom of the substrate and one of the film.", "interface_dipole_eV": "How far joining raises the film's levels against the substrate's, from where a common vacuum level puts them."}, "search": ["the learned potential PET-MAD, with D3's dispersion, relaxed 128 placings of 4 pairs of endings, and has a work of separation of 2.00 J/m² for this one", "La₂Si₂O₇ ends, before relaxing and in one cell of its face, in LaO₂, SiO at 0.9 Å, LaO₂ at 2.1 Å, O₂ at 2.4 Å", "BaAl₂O₄ ends, before relaxing and in one cell of its face, in Al, O₃ at 0.5 Å, Al at 1.0 Å, BaO at 2.7 Å", "BaAl₂O₄ is chiral, and the search may have laid it in either hand"], "other_endings": ["in the same DFT with BaAl₂O₄ ending in BaO, Al at 1.7 Å, O₃ at 2.2 Å, Al at 2.7 Å, which ranks 0.44 J/m² behind: valence offset −0.11 eV, conduction offset −1.42 eV, dipole −1.43 eV and work of separation 1.55 J/m², with a bare ionisation energy of 6.15 eV for BaAl₂O₄ and O–La nearest across (its joined cell's furthest atom, of La, moved 2.52 Å; less sure, for a rearranged joined cell)", "in the same DFT with La₂Si₂O₇ ending in LaO, O at 0.4 Å, SiO at 1.2 Å, LaO₂ at 2.4 Å and BaAl₂O₄ ending in BaO, Al at 1.7 Å, O₃ at 2.2 Å, Al at 2.7 Å, which ranks 0.90 J/m² behind: valence offset −0.11 eV, conduction offset −1.42 eV, dipole −3.64 eV and work of separation 1.20 J/m², with a bare ionisation energy of 9.68 eV for La₂Si₂O₇, a bare ionisation energy of 6.15 eV for BaAl₂O₄ and O–La nearest across (its joined cell's furthest atom, of La, moved 1.89 Å; less sure, for a rearranged joined cell and a rearranged bare slab)"], "bonding": "shortest distance across 1.75 Å (Al–O, the film's atom first); contacts within 1.17 times their covalent radii and 0.7 Å of both atoms' shortest: Al–O 6.3 per nm² at 1.75–2.09 Å, O–La 12.6 per nm² at 2.39–2.91 Å", "structure": {"cell_A": [[5.424, 0.0, 0.0], [0.0, 8.746, 0.0], [0.0, 0.0, 53.76]], "symbols": "O O La Si O O La O O O Si Si O O O La O O Si La O O O O La Si O O La O O O Si Si O O O La O O Si La O O O O La Si O O La O O O Si Si O O O La O O Si La O O Ba O Al O O O Al Ba O Al O O O Al Ba O Al O O O Al Ba O Al O O O Al Ba O Al O O O Al Ba O Al O O O Al Ba O Al O O O Al Ba O Al O O O Al Ba O Al O O O Al Ba O Al O O O Al", "substrate_atoms": 66, "positions_from_the_learned_potential_A": [[0.54, 3.92, 7.19], [3.5, 3.25, 6.56], [1.68, 2.15, 7.1], [4.41, 4.22, 7.51], [4.05, 5.78, 7.54], [1.25, 6.98, 8.71], [4.32, 7.54, 8.8], [0.1, 1.23, 8.78], [4.15, 3.62, 9.05], [2.94, 1.24, 9.01], [4.28, 2.06, 9.48], [1.47, 6.64, 10.26], [2.85, 7.35, 10.76], [1.41, 5.08, 10.73], [0.22, 7.45, 10.98], [1.46, 0.93, 11.02], [4.53, 1.91, 11.06], [1.96, 2.87, 12.15], [1.58, 4.43, 12.22], [4.2, 7.08, 12.9], [2.81, 5.11, 13.03], [0.22, 4.67, 13.1], [2.73, 0.29, 13.19], [0.14, 0.74, 13.26], [4.17, 2.7, 13.39], [1.37, 0.06, 14.07], [0.98, 7.25, 14.14], [3.78, 6.43, 15.2], [1.49, 5.32, 15.26], [2.77, 3.1, 15.39], [1.54, 0.69, 15.57], [0.18, 3.02, 15.65], [1.55, 2.23, 16.07], [4.07, 6.52, 16.79], [0.01, 5.73, 17.21], [4.07, 8.06, 17.29], [2.84, 5.65, 17.47], [4.12, 3.43, 17.6], [1.83, 2.32, 17.66], [4.63, 1.5, 18.72], [4.24, 8.68, 18.79], [1.44, 6.04, 19.47], [0.05, 8.01, 19.6], [2.88, 8.45, 19.67], [5.39, 4.08, 19.76], [2.8, 3.64, 19.83], [1.41, 1.67, 19.96], [4.04, 4.27, 20.69], [3.7, 5.83, 20.77], [1.23, 7.03, 21.6], [4.18, 7.85, 21.76], [0.04, 1.33, 22.14], [4.15, 3.61, 22.19], [2.86, 1.3, 22.16], [4.15, 2.09, 22.75], [1.39, 6.69, 23.16], [2.77, 7.36, 23.69], [1.04, 5.12, 23.35], [0.21, 7.58, 23.88], [1.49, 0.93, 24.24], [4.13, 1.78, 24.38], [1.42, 2.99, 24.83], [1.05, 4.52, 24.89], [4.21, 7.01, 25.67], [2.19, 5.47, 25.57], [5.09, 4.85, 25.69], [1.84, 2.7, 46.96], [4.79, 4.51, 47.2], [4.62, 4.2, 45.5], [3.57, 5.49, 44.87], [0.85, 4.21, 44.8], [1.1, 7.05, 45.14], [1.86, 5.62, 44.46], [1.85, 2.69, 42.7], [1.83, 5.75, 42.72], [1.87, 5.72, 40.98], [2.68, 7.2, 40.51], [2.89, 4.37, 40.51], [0.18, 5.65, 40.51], [4.59, 4.3, 40.04], [1.86, 2.88, 38.3], [4.57, 4.34, 38.3], [4.56, 4.3, 36.57], [3.55, 5.65, 36.1], [0.84, 4.37, 36.09], [1.04, 7.19, 36.09], [1.85, 5.72, 35.62], [1.86, 2.77, 33.88], [1.86, 5.68, 33.89], [1.87, 5.72, 32.15], [2.68, 7.2, 31.68], [2.89, 4.37, 31.68], [0.18, 5.65, 31.68], [4.59, 4.28, 31.2], [2.09, 2.9, 29.55], [4.37, 4.32, 29.5], [4.64, 4.36, 27.72], [3.56, 5.91, 27.69], [0.97, 4.39, 27.95], [0.89, 7.1, 27.42], [1.87, 5.67, 27.28], [4.55, 7.08, 46.96], [2.08, 0.14, 47.2], [1.91, 8.58, 45.5], [0.86, 1.11, 44.87], [3.56, 8.58, 44.8], [3.81, 2.67, 45.14], [4.57, 1.25, 44.46], [4.56, 7.06, 42.7], [4.54, 1.37, 42.72], [4.58, 1.35, 40.98], [5.4, 2.83, 40.51], [0.18, 8.74, 40.51], [2.89, 1.28, 40.51], [1.87, 8.67, 40.04], [4.57, 7.25, 38.3], [1.86, 8.71, 38.3], [1.85, 8.67, 36.57], [0.84, 1.28, 36.1], [3.55, 8.74, 36.09], [3.75, 2.82, 36.09], [4.56, 1.35, 35.62], [4.57, 7.14, 33.88], [4.57, 1.31, 33.89], [4.58, 1.35, 32.15], [5.4, 2.83, 31.68], [0.18, 8.74, 31.68], [2.89, 1.28, 31.68], [1.87, 8.7, 31.12], [4.63, 7.15, 29.69], [1.77, 0.13, 29.3], [1.47, 8.74, 27.54], [0.18, 0.75, 26.56], [2.86, 0.33, 26.46], [3.78, 2.91, 27.29], [4.12, 1.63, 26.23]], "relaxed_positions_A": [[0.54, 3.92, 7.19], [3.5, 3.25, 6.56], [1.68, 2.15, 7.1], [4.41, 4.22, 7.51], [4.05, 5.78, 7.54], [1.25, 6.98, 8.71], [4.32, 7.54, 8.8], [0.1, 1.23, 8.78], [4.15, 3.62, 9.05], [2.94, 1.24, 9.01], [4.28, 2.06, 9.48], [1.47, 6.64, 10.26], [2.85, 7.35, 10.76], [1.41, 5.08, 10.73], [0.22, 7.45, 10.98], [1.46, 0.93, 11.02], [4.53, 1.91, 11.06], [1.96, 2.87, 12.15], [1.58, 4.43, 12.22], [4.2, 7.08, 12.9], [2.81, 5.11, 13.03], [0.22, 4.67, 13.1], [2.73, 0.29, 13.19], [0.14, 0.74, 13.26], [4.17, 2.7, 13.39], [1.37, 0.06, 14.07], [0.98, 7.25, 14.14], [3.78, 6.43, 15.2], [1.49, 5.32, 15.26], [2.77, 3.1, 15.39], [1.54, 0.69, 15.57], [0.18, 3.02, 15.65], [1.55, 2.23, 16.07], [4.07, 6.52, 16.79], [0.01, 5.73, 17.21], [4.07, 8.06, 17.29], [2.84, 5.65, 17.47], [4.12, 3.43, 17.6], [1.83, 2.32, 17.66], [4.63, 1.5, 18.72], [4.24, 8.68, 18.79], [1.44, 6.04, 19.47], [0.05, 8.01, 19.6], [2.88, 8.45, 19.67], [5.39, 4.08, 19.76], [2.8, 3.64, 19.83], [1.41, 1.67, 19.96], [4.04, 4.27, 20.69], [3.69, 5.83, 20.77], [1.2, 6.99, 21.61], [4.18, 7.85, 21.76], [0.03, 1.33, 22.14], [4.15, 3.62, 22.2], [2.85, 1.3, 22.16], [4.15, 2.09, 22.75], [1.38, 6.66, 23.17], [2.77, 7.35, 23.68], [1.07, 5.09, 23.39], [0.2, 7.56, 23.89], [1.47, 0.93, 24.22], [4.14, 1.79, 24.38], [1.45, 2.98, 24.92], [1.07, 4.51, 24.93], [4.2, 7.02, 25.68], [2.2, 5.48, 25.6], [5.11, 4.84, 25.73], [1.84, 2.71, 46.96], [4.79, 4.52, 47.2], [4.62, 4.21, 45.51], [3.57, 5.5, 44.87], [0.85, 4.22, 44.81], [1.1, 7.06, 45.14], [1.86, 5.63, 44.46], [1.85, 2.7, 42.71], [1.83, 5.76, 42.73], [1.87, 5.73, 40.99], [2.68, 7.21, 40.52], [2.89, 4.38, 40.52], [0.18, 5.66, 40.52], [4.59, 4.31, 40.05], [1.86, 2.89, 38.31], [4.57, 4.35, 38.31], [4.56, 4.31, 36.57], [3.55, 5.66, 36.1], [0.84, 4.38, 36.1], [1.04, 7.21, 36.1], [1.85, 5.73, 35.63], [1.86, 2.78, 33.89], [1.86, 5.69, 33.89], [1.87, 5.73, 32.16], [2.68, 7.21, 31.69], [2.89, 4.38, 31.69], [0.18, 5.66, 31.68], [4.59, 4.29, 31.2], [2.11, 2.91, 29.56], [4.37, 4.34, 29.51], [4.66, 4.37, 27.72], [3.58, 5.92, 27.71], [0.99, 4.41, 27.98], [0.89, 7.11, 27.44], [1.88, 5.68, 27.31], [4.55, 7.09, 46.96], [2.08, 0.15, 47.2], [1.91, 8.59, 45.51], [0.86, 1.12, 44.87], [3.56, 8.59, 44.81], [3.81, 2.68, 45.14], [4.57, 1.26, 44.46], [4.56, 7.07, 42.71], [4.54, 1.38, 42.73], [4.58, 1.36, 40.99], [5.4, 2.84, 40.52], [0.18, 8.75, 40.52], [2.89, 1.29, 40.52], [1.87, 8.68, 40.05], [4.57, 7.26, 38.31], [1.86, 8.72, 38.31], [1.85, 8.68, 36.57], [0.84, 1.29, 36.1], [3.55, 8.75, 36.1], [3.75, 2.83, 36.1], [4.56, 1.36, 35.63], [4.57, 7.15, 33.89], [4.57, 1.32, 33.89], [4.58, 1.36, 32.16], [5.4, 2.84, 31.69], [0.18, 8.75, 31.69], [2.89, 1.29, 31.68], [1.86, 8.71, 31.12], [4.63, 7.16, 29.7], [1.76, 0.16, 29.3], [1.45, 8.75, 27.52], [0.15, 0.7, 26.53], [2.84, 0.34, 26.44], [3.81, 2.89, 27.32], [4.11, 1.64, 26.21]], "largest_force_eV_per_A": 0.073}, "run_times": ["structure search with the learned potential PET-MAD and D3 (136 atoms): 787 s on 16 vCPUs (AMD EPYC).", "r²SCAN+rVV10 potentials and edges of a bulk crystal in our DFT code, 2 runs (14 to 44 atoms): 6 to 11 s each on 16 vCPUs (AMD EPYC).", "HSE06 band edges of a bulk crystal in our DFT code (44 atoms): 19 s on 60 vCPUs (AMD EPYC).", "HSE06 band edges of a bulk crystal in our DFT code (14 atoms): 11 s on 16 vCPUs (AMD EPYC).", "r²SCAN+rVV10 relaxation of a slab in our DFT code, 7 runs (66 to 136 atoms): 59 to 329 s each on 16 vCPUs (AMD EPYC).", "r²SCAN+rVV10 single point of a slab in our DFT code, 7 runs (66 to 136 atoms): 41 to 169 s each on 16 vCPUs (AMD EPYC, Intel Xeon)."]}